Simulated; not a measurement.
{"material": "I4/mmm NbGa₃(001) on R-3m Bi₂Te₃(0001)", "family": "metals on semiconductors and insulators", "design": {"substrate": "Bi2Te3", "film": "NbGa3", "fit": 1}, "method": "One abrupt interface between two stoichiometric slabs in vacuum, at 0 K, with the film strained to the substrate. Indices are on the axes of each space group's standard setting. Each crystal was relaxed beforehand in r²SCAN+rVV10 in VASP. The learned potential PET-MAD ranked its faces and endings, and with D3 chose the arrangement, and but for magnetic metals and some other magnets set the film's thinning and inner displacements and each slab's far face, which DFT holds as they are. r²SCAN+rVV10 in our DFT code (PAW, 480 eV, dipole correction) relaxed up to 6 Å on each side of the interface, and the same atoms of each slab alone, for up to three pairs of endings. The values are those of the pair with the highest work of separation less the cost of its two cuts, which is the potential's less what the bare slabs gain in DFT. Band edges are those of the unstrained bulk crystals in HSE06, plus any spin–orbit shift, lined up by the atoms' potentials in each slab's middle, and followed to the interface along any field there. The spin–orbit shifts of Bi₂Te₃ are HSE06's own, on that build. They're how far the whole zone's edges move, against the mean potential, when the coupling is turned on.", "check_against_measurements": {"summary": "The barriers were compared with published measurements on 249 pairs, whatever face was measured and with a pair's two barriers related by its measured gap, and were 0.45 eV off for electrons and 0.53 for holes (root mean square), with the largest misses on wide gaps. Their differences between two substrates under one metal beat predicting none, though for electrons only narrowly without the gaps of over 5 eV, but those between two metals on one substrate didn't: they were 0.44 eV off against 0.38, though 70% of those measured at 0.2 eV or more had the right sign. The works were compared with those of 62 pairs, mostly from liquid drops on ceramics or glass and then raised by 28% (the median by which the solid metals' calculated surface energies exceed their liquids' measured surface tensions), and were 0.76 J/m² too high on average, most of all on nitrides, SiC and diamond, and their differences were worse than predicting none (1.04 against 0.54 J/m²). The dipole is unchecked. Where two metals' barriers were calculated to differ by 0.65 eV or more, the measured difference was typically a third of that, so a ranking of metals is the calculation's, and may not hold in real contacts. The 25 electron barriers that were calculated at 0.6 eV or less, with 1.5 eV or more for holes, were 0.5 eV too low on average. About a fifth of the library was added after this comparison: most of its magnets, ordered alloys and semimetals, every crystal of over 24 atoms, and those with Pr, Nd or a noble gas. Eleven electron barriers with those metals, seven of them Cr's, were then 0.77 eV off, or 0.43 without Cr on BN, which was 2.2 eV too low. Three more were stopped unfinished.", "properties": {"electron barrier": {"bar": "missed, with an error in a change of substrate of 0.63 eV, against a bar of 0.40 and 1.31 for predicting no change", "least_change_taken_as_resolved": "0.65 eV"}, "hole barrier": {"bar": "missed, with an error in a change of substrate of 0.80 eV, against a bar of 0.40 and 1.71 for predicting no change", "least_change_taken_as_resolved": "0.8 eV"}}, "failed": {"a barrier's change between two metals on one substrate": "an error of 0.44 eV, against a bar of 0.40 and 0.38 for predicting no change", "work of separation": "an error in a change of 1.04 J/m², against a bar of 0.45 and 0.54 for predicting no change"}}, "known_limit": "Against measurements of liquid metals on crystals with a gap, this method's works of separation did worse than predicting no change. They are those of ideal, clean faces, and can be many times the measured ones, above all on diamond, SiC and nitrides. Our DFT code often warns that a k-mesh, which is shifted off Γ, lacks the crystal's symmetry. For 107 bulk crystals with that warning, the HSE06 gaps were within 0.1 eV of VASP's. Its effect on the slabs is untested.", "warnings": ["Nothing tests how far the two crystals would react in time, or whether this interface could be grown. Other faces, endings or oxygen contents can give very different values."], "caution": "Some of these results are doubtful; see the notes after them.", "substrate": {"formula": "Bi2Te3", "space_group": "R-3m", "lattice_lengths_A": [4.393, 4.393, 31.582], "face": "(0001)", "cells_in_the_ending": 1, "outer_planes_before_relaxing": "Te, Bi at 1.7 Å", "on_the_relaxed_bare_face": "each element's outermost atom lies at a depth of 0.0 Å for Te and 1.7 Å for Bi", "hse06_gap_eV": 0.08, "r2scan_rvv10_gap_without_spin_orbit_coupling_eV": 0.72, "spin_orbit_coupling_included": true, "bare_ionisation_energy_eV": 5.3, "bare_electron_affinity_eV": 5.21}, "film": {"formula": "NbGa3", "space_group": "I4/mmm", "lattice_lengths_A": [3.779, 3.779, 8.69], "face": "(001)", "cells_in_the_ending": 1, "outer_planes_before_relaxing": "NbGa, Ga₂ at 2.2 Å", "on_the_relaxed_bare_face": "each element's outermost atom lies at a depth of 0.0 Å for Ga and 0.5 Å for Nb", "note": "The lattice lengths are the unstrained crystal's, and the bare levels the strained film's.", "bare_work_function_eV": 4.41}, "fit": "6 cells of NbGa₃(001) on 5 of Bi₂Te₃(0001), with [010] along [10-10], in 83.6 Å² and 147 atoms; the film is strained by +0.7% and −3.1% in the plane and +0.7% along its normal", "values": {"electron_barrier_eV": null, "hole_barrier_eV": null, "work_of_separation_J_per_m2": 0.92, "shortest_distance_across_A": 2.88, "interface_dipole_eV": null}, "standard_errors": {"electron_barrier_eV": null, "hole_barrier_eV": null, "interface_dipole_eV": null}, "definitions": {"electron_barrier_eV": "The substrate's conduction edge less the Fermi level.", "hole_barrier_eV": "The Fermi level less the substrate's valence edge.", "work_of_separation_J_per_m2": "The energy to part the interface into two relaxed slabs, with the film still strained.", "shortest_distance_across_A": "The shortest distance between an atom of the substrate and one of the film.", "interface_dipole_eV": "How far joining raises the film's levels against the substrate's, from where a common vacuum level puts them.", "standard_errors": "Rough allowances for tied endings, a field in a slab, charge in r²SCAN's bands or a semimetal's gap on the k-mesh. They aren't statistical, and leave out the method's own error."}, "search": ["the learned potential PET-MAD, with D3's dispersion, relaxed 32 placings of 2 pairs of endings, and has a work of separation of 1.35 J/m² for this one", "Bi₂Te₃ ends, before relaxing and in one cell of its face, in Te, Bi at 1.7 Å", "NbGa₃ ends, before relaxing and in one cell of its face, in NbGa, Ga₂ at 2.2 Å"], "other_endings": null, "bonding": "shortest distance across 2.88 Å (Nb–Te, the film's atom first); contacts within 1.17 times their covalent radii and 0.7 Å of both atoms' shortest: Nb–Te 7.2 per nm² at 2.88–3.53 Å, Ga–Te 2.4 per nm² at 3.01–3.03 Å", "structure": {"cell_A": [[0.0, 7.609, 0.0], [-10.983, -3.805, 0.0], [0.0, 0.0, 56.0]], "symbols": "Te Bi Te Bi Te Te Bi Te Bi Te Te Bi Te Bi Te Te Bi Te Bi Te Te Bi Te Bi Te Te Bi Te Bi Te Te Bi Te Bi Te Te Bi Te Bi Te Te Bi Te Bi Te Te Bi Te Bi Te Te Bi Te Bi Te Te Bi Te Bi Te Te Bi Te Bi Te Te Bi Te Bi Te Te Bi Te Bi Te Ga Ga Nb Ga Ga Ga Nb Ga Ga Ga Nb Ga Ga Ga Nb Ga Ga Ga Nb Ga Ga Ga Nb Ga Ga Ga Nb Ga Ga Ga Nb Ga Ga Ga Nb Ga Ga Ga Nb Ga Ga Ga Nb Ga Ga Ga Nb Ga Ga Ga Nb Ga Ga Ga Nb Ga Ga Ga Nb Ga Ga Ga Nb Ga Ga Ga Nb Ga Ga Ga Nb Ga", "substrate_atoms": 75, "positions_from_the_learned_potential_A": [[-8.78, 0.0, 6.74], [-6.58, 1.27, 8.45], [-8.78, 2.54, 10.52], [-8.79, 0.0, 12.55], [-6.59, 1.27, 14.27], [-8.79, 2.54, 17.28], [-6.59, 3.8, 19.0], [-6.59, 1.27, 21.04], [-8.79, 2.54, 23.08], [-6.59, 3.8, 24.8], [-6.59, 1.27, 27.81], [-8.79, 2.54, 29.53], [-8.81, -0.01, 31.72], [-6.64, 1.27, 33.63], [-8.95, 2.57, 35.73], [-4.39, 0.0, 6.74], [-2.19, 1.27, 8.45], [-4.39, 2.54, 10.52], [-4.39, 0.0, 12.55], [-2.2, 1.27, 14.27], [-4.39, 2.54, 17.28], [-2.2, 3.8, 19.0], [-2.2, 1.27, 21.04], [-4.39, 2.54, 23.08], [-2.2, 3.8, 24.8], [-2.2, 1.27, 27.81], [-4.39, 2.54, 29.53], [-4.49, 0.04, 31.69], [-2.16, 1.18, 33.61], [-4.26, 2.51, 35.37], [-6.58, 3.81, 6.74], [-4.39, 5.08, 8.45], [-6.59, -1.26, 10.52], [-6.59, 3.8, 12.55], [-4.39, 5.07, 14.27], [-6.59, -1.27, 17.28], [-4.39, -0.0, 19.0], [-4.39, 5.07, 21.04], [-6.59, -1.27, 23.08], [-4.39, -0.0, 24.8], [-4.39, 5.07, 27.81], [-6.59, -1.27, 29.53], [-6.51, 3.84, 31.68], [-4.36, 5.08, 33.63], [-6.74, -1.3, 35.37], [-10.98, -3.8, 6.74], [-8.78, -2.53, 8.45], [-10.98, -1.26, 10.52], [-10.98, -3.8, 12.55], [-8.79, -2.54, 14.27], [-10.98, -1.27, 17.28], [-8.79, -0.0, 19.0], [-8.79, -2.54, 21.04], [-10.98, -1.27, 23.08], [-8.79, -0.0, 24.8], [-8.79, -2.54, 27.81], [-0.0, 2.54, 29.53], [-0.0, 7.58, 31.49], [-8.84, -2.62, 33.61], [-0.0, 2.57, 35.33], [-2.19, 3.81, 6.74], [-10.98, 1.27, 8.45], [-2.19, 6.34, 10.52], [-2.2, 3.8, 12.55], [-0.0, 5.07, 14.27], [-2.2, 6.34, 17.28], [-0.0, 7.61, 19.0], [-0.0, 5.07, 21.04], [-2.2, 6.34, 23.08], [-0.0, 7.61, 24.8], [-10.98, 1.27, 27.81], [-2.2, 6.34, 29.53], [-2.19, 3.79, 31.72], [-0.01, 5.04, 33.5], [-2.06, 6.37, 35.73], [-1.85, 2.53, 48.98], [-3.68, 0.63, 49.26], [-3.67, 2.53, 46.75], [-1.84, 0.63, 46.96], [-3.68, 0.63, 44.65], [-1.85, 2.53, 44.63], [-1.84, 0.63, 42.45], [-3.67, 2.53, 42.41], [-1.85, 2.54, 40.23], [-3.68, 0.63, 40.23], [-0.01, 6.31, 38.05], [-1.86, 0.69, 37.8], [-1.85, 6.34, 48.98], [-3.68, 4.44, 49.26], [-3.67, 6.33, 46.75], [-1.84, 4.43, 46.96], [-3.68, 4.43, 44.65], [-1.85, 6.34, 44.63], [-1.84, 4.43, 42.45], [-3.67, 6.33, 42.42], [-1.85, 6.34, 40.24], [-3.68, 4.43, 40.24], [-0.01, 2.55, 38.13], [-1.86, 4.35, 37.74], [-5.51, 2.53, 48.98], [-7.34, 0.63, 49.26], [-7.34, 2.53, 46.75], [-5.5, 0.63, 46.96], [-7.34, 0.63, 44.65], [-5.51, 2.53, 44.63], [-5.5, 0.63, 42.47], [-7.34, 2.53, 42.42], [-5.51, 2.53, 40.26], [-7.32, 0.63, 40.24], [-3.65, 6.31, 38.19], [-5.48, 0.62, 37.7], [-5.51, -1.27, 48.98], [-7.34, 4.44, 49.26], [-7.34, -1.27, 46.75], [-5.5, 4.43, 46.96], [-7.34, 4.43, 44.65], [-5.51, -1.27, 44.63], [-5.51, 4.43, 42.47], [-7.34, -1.27, 42.4], [-5.5, -1.27, 40.26], [-7.33, 4.43, 40.23], [-3.74, 2.54, 38.16], [-5.52, 4.42, 37.7], [-9.17, 2.53, 48.98], [-0.02, 4.44, 49.26], [-0.01, 6.33, 46.75], [-9.17, 0.63, 46.96], [-0.02, 4.43, 44.65], [-9.17, 2.53, 44.63], [-9.17, 0.63, 42.45], [-0.01, 6.33, 42.4], [-9.16, 2.53, 40.24], [-0.01, 4.44, 40.2], [-7.26, -1.27, 38.16], [-9.13, 0.54, 37.73], [-9.17, -1.27, 48.98], [-0.02, 0.63, 49.26], [-0.01, 2.53, 46.75], [-9.17, 4.43, 46.96], [-0.02, 0.63, 44.65], [-9.17, -1.27, 44.63], [-9.17, -3.18, 42.45], [-0.01, 2.53, 42.39], [-9.16, -1.26, 40.23], [-0.01, 0.62, 40.19], [-7.35, 2.51, 38.19], [-9.15, -3.11, 37.8]], "relaxed_positions_A": [[-8.78, 0.0, 6.74], [-6.58, 1.27, 8.45], [-8.78, 2.54, 10.52], [-8.79, 0.0, 12.55], [-6.59, 1.27, 14.27], [-8.79, 2.54, 17.28], [-6.59, 3.8, 19.0], [-6.59, 1.27, 21.04], [-8.79, 2.54, 23.08], [-6.59, 3.8, 24.8], [-6.59, 1.27, 27.81], [-8.79, 2.54, 29.53], [-8.82, 0.04, 31.73], [-6.6, 1.3, 33.65], [-8.66, 2.54, 35.6], [-4.39, 0.0, 6.74], [-2.19, 1.27, 8.45], [-4.39, 2.54, 10.52], [-4.39, 0.0, 12.55], [-2.2, 1.27, 14.27], [-4.39, 2.54, 17.28], [-2.2, 3.8, 19.0], [-2.2, 1.27, 21.04], [-4.39, 2.54, 23.08], [-2.2, 3.8, 24.8], [-2.2, 1.27, 27.81], [-4.39, 2.54, 29.53], [-4.38, -0.02, 31.56], [-2.21, 1.2, 33.64], [-4.26, 2.54, 35.38], [-6.58, 3.81, 6.74], [-4.39, 5.08, 8.45], [-6.59, -1.26, 10.52], [-6.59, 3.8, 12.55], [-4.39, 5.07, 14.27], [-6.59, -1.27, 17.28], [-4.39, 0.0, 19.0], [-4.39, 5.07, 21.04], [-6.59, -1.27, 23.08], [-4.39, 0.0, 24.8], [-4.39, 5.07, 27.81], [-6.59, -1.27, 29.53], [-6.6, 3.79, 31.55], [-4.4, 5.1, 33.65], [-6.73, -1.27, 35.38], [-10.98, -3.8, 6.74], [-8.78, -2.53, 8.45], [-10.98, -1.26, 10.52], [-10.98, -3.8, 12.55], [-8.79, -2.54, 14.27], [-10.98, -1.27, 17.28], [-8.79, 0.0, 19.0], [-8.79, -2.54, 21.04], [-10.98, -1.27, 23.08], [-8.79, 0.0, 24.8], [-8.79, -2.54, 27.81], [0.0, 2.54, 29.53], [0.0, 7.57, 31.51], [-8.78, -2.62, 33.65], [0.0, 2.47, 35.34], [-2.19, 3.81, 6.74], [-10.98, 1.27, 8.45], [-2.19, 6.34, 10.52], [-2.2, 3.8, 12.55], [0.0, 5.07, 14.27], [-2.2, 6.34, 17.28], [0.0, 7.61, 19.0], [0.0, 5.07, 21.04], [-2.2, 6.34, 23.08], [0.0, 7.61, 24.8], [-10.98, 1.27, 27.81], [-2.2, 6.34, 29.53], [-2.16, 3.85, 31.73], [0.0, 4.99, 33.61], [-2.34, 6.35, 35.57], [-1.82, 2.56, 49.12], [-3.65, 0.66, 49.39], [-3.65, 2.56, 46.88], [-1.82, 0.66, 47.09], [-3.65, 0.66, 44.78], [-1.82, 2.56, 44.77], [-1.82, 0.66, 42.59], [-3.65, 2.56, 42.49], [-1.82, 2.56, 40.33], [-3.65, 0.66, 40.3], [0.01, 6.36, 38.27], [-1.82, 0.7, 37.87], [-1.82, 6.37, 49.12], [-3.65, 4.47, 49.39], [-3.65, 6.36, 46.88], [-1.82, 4.46, 47.09], [-3.65, 4.46, 44.78], [-1.82, 6.37, 44.77], [-1.82, 4.46, 42.59], [-3.65, 6.37, 42.5], [-1.82, 6.36, 40.34], [-3.65, 4.46, 40.29], [0.01, 2.55, 38.22], [-1.82, 4.42, 37.85], [-5.48, 2.56, 49.12], [-7.31, 0.66, 49.39], [-7.31, 2.56, 46.88], [-5.48, 0.66, 47.09], [-7.31, 0.66, 44.78], [-5.48, 2.56, 44.77], [-5.48, 0.66, 42.59], [-7.31, 2.56, 42.5], [-5.48, 2.56, 40.34], [-7.31, 0.66, 40.3], [-3.61, 6.38, 38.26], [-5.49, 0.66, 37.84], [-5.48, -1.24, 49.12], [-7.31, 4.47, 49.39], [-7.31, -1.25, 46.88], [-5.48, 4.46, 47.09], [-7.31, 4.46, 44.78], [-5.48, -1.24, 44.77], [-5.48, 4.46, 42.59], [-7.31, -1.24, 42.49], [-5.48, -1.24, 40.34], [-7.31, 4.46, 40.3], [-3.7, 2.55, 38.23], [-5.47, 4.46, 37.83], [-9.14, 2.56, 49.12], [0.01, 4.47, 49.39], [0.01, 6.36, 46.88], [-9.14, 0.66, 47.09], [0.01, 4.46, 44.78], [-9.14, 2.56, 44.77], [-9.14, 0.66, 42.59], [0.01, 6.36, 42.5], [-9.14, 2.56, 40.34], [0.01, 4.46, 40.29], [-7.26, -1.25, 38.23], [-9.14, 0.61, 37.86], [-9.14, -1.24, 49.12], [0.01, 0.66, 49.39], [0.01, 2.56, 46.88], [-9.14, 4.46, 47.09], [0.01, 0.66, 44.78], [-9.14, -1.24, 44.77], [-9.14, -3.14, 42.59], [0.01, 2.56, 42.49], [-9.14, -1.24, 40.34], [0.01, 0.65, 40.29], [-7.35, 2.56, 38.26], [-9.14, -3.1, 37.88]], "largest_force_eV_per_A": 0.064}, "notes_on_the_results": {"warnings": ["Spin–orbit coupling may close or invert Bi₂Te₃'s gap, so its edges may be out by a few tenths of an eV.", "The Fermi level has reached r²SCAN's own conduction band, whose carriers hold it back, so the barriers are less sure. The edges are read just behind the relaxed atoms.", "The comparison with measurements had no search of the whole zone, and took every spin–orbit shift from r²SCAN, so it doesn't test how the edges of Bi₂Te₃ are found here."], "why_null": "Values of electron_barrier_eV, hole_barrier_eV, interface_dipole_eV and other_endings that aren't known to be sound are left out."}, "run_times": ["structure search with the learned potential PET-MAD and D3 (147 atoms): 183 s on 16 vCPUs (AMD EPYC).", "r²SCAN+rVV10 potentials and edges of a bulk crystal in our DFT code (5 atoms): 7 s on 16 vCPUs (AMD EPYC).", "HSE06 band edges of a bulk crystal in our DFT code (5 atoms): 10 s on 16 vCPUs (AMD EPYC).", "r²SCAN+rVV10 relaxation of a slab in our DFT code, 5 runs (72 to 147 atoms): 39 to 1,469 s each on 16 vCPUs (AMD EPYC).", "r²SCAN+rVV10 single point of a slab in our DFT code, 2 runs (147 atoms): 381 to 576 s each on 60 vCPUs (AMD EPYC, Intel Xeon).", "r²SCAN+rVV10 single point of a slab in our DFT code, 3 runs (72 to 75 atoms): 89 to 113 s each on 16 vCPUs (AMD EPYC).", "HSE06 band edges of Bi₂Te₃, at listed points and over the zone, in our DFT code (5 atoms): 14 s on 16 vCPUs (AMD EPYC).", "HSE06 band edges of Bi₂Te₃ over the zone, without and with spin–orbit coupling, each started from r²SCAN, in our DFT code (5 atoms): 174 s on 16 vCPUs (Intel Xeon)."]}